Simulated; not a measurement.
{"series": "Adsorption of SiMe3(NMe2) on bare Al₂O₃", "what_changes": "its form and face", "about": "These values are gathered from the members' own records, and the series may have further members that aren't given here. A pair of members is compared in the methods that have both. The methods disagree on it if two put it in opposite orders, each by more than any stated margin, and it's otherwise too close to tell if one is within that margin. Signs are counted likewise. A percentage is null where the mean size is within the margin. Agreement between methods doesn't show that they're right.", "quantities": [{"quantity": "adsorption energy, in eV", "methods_and_checks": ["Plane-wave PAW DFT, with one adsorbate in a periodic slab's cell. A learned potential proposed the poses, r²SCAN+rVV10 relaxed the best, and the other functionals took its lowest structure, which they relaxed again on metals and left as it was elsewhere, so another form may be lower in them. Each value is for the lowest structure found in which the adsorbate stays whole, counted from the clean slab and the free adsorbate, and is negative for binding. A member that reacted in every start, or in effect in its lowest structure, is missing. Reactions weren't searched for and no barrier was calculated, so a member with no remark on a lower product may be only metastable too. Members can also differ in their cell, as each one's coverage shows, and unlike surfaces in their slab's thickness and in how fully they're ended."], "members": [{"member": "bare α-Al₂O₃(0001)", "note": "0.7 per nm²; N bonded to the surface's Al at 1.99 Å; its class is unchecked against measurements", "r²SCAN+rVV10": -2.36, "rev-vdW-DF2": -2.15, "RPBE-D3": -2.26, "HSE06-D3": -2.55, "ωB97M-V": -2.45}, {"member": "bare α-Al₂O₃(1-102)", "note": "0.8 per nm²; N bonded to the surface's Al at 2.06 Å; its class is unchecked against measurements", "r²SCAN+rVV10": -1.79, "rev-vdW-DF2": -1.54, "RPBE-D3": -1.61, "HSE06-D3": -1.9, "ωB97M-V": -1.93}, {"member": "bare amorphous Al₂O₃", "note": "0.9 per nm²; N bonded to the surface's Al at 2.01 Å; the search also met a lower product of a reaction, at -2.56 eV in r²SCAN+rVV10; its class is unchecked against measurements. ", "r²SCAN+rVV10": -1.95, "rev-vdW-DF2": -1.76, "RPBE-D3": -1.76, "HSE06-D3": -1.98, "ωB97M-V": -1.99}], "agreement": {"margin": 0.05, "all methods": {"on_each_member's_sign": {"agree": 3, "disagree": 0}, "on_each_pair's_order": {"agree": 3, "disagree": 0}}, "rev-vdW-DF2 against r²SCAN+rVV10": {"on_each_member's_sign": {"agree": 3, "disagree": 0}, "on_each_pair's_order": {"agree": 3, "disagree": 0}, "mean_difference": 0.217, "mean_absolute_difference_as_percent_of_the_mean_size": 10.7, "mean_absolute_difference_in_changes_between_members_as_percent_of_their_mean_size": 10.5}, "RPBE-D3 against r²SCAN+rVV10": {"on_each_member's_sign": {"agree": 3, "disagree": 0}, "on_each_pair's_order": {"agree": 3, "disagree": 0}, "mean_difference": 0.157, "mean_absolute_difference_as_percent_of_the_mean_size": 7.7, "mean_absolute_difference_in_changes_between_members_as_percent_of_their_mean_size": 15.8}, "HSE06-D3 against r²SCAN+rVV10": {"on_each_member's_sign": {"agree": 3, "disagree": 0}, "on_each_pair's_order": {"agree": 3, "disagree": 0}, "mean_difference": -0.11, "mean_absolute_difference_as_percent_of_the_mean_size": 5.4, "mean_absolute_difference_in_changes_between_members_as_percent_of_their_mean_size": 28.1}, "ωB97M-V against r²SCAN+rVV10": {"on_each_member's_sign": {"agree": 3, "disagree": 0}, "on_each_pair's_order": {"agree": 3, "disagree": 0}, "mean_difference": -0.09, "mean_absolute_difference_as_percent_of_the_mean_size": 4.4, "mean_absolute_difference_in_changes_between_members_as_percent_of_their_mean_size": 17.5}}}]}